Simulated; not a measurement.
{"material": "P4₂/mnm GeO₂(110) on F-43m AlAs(110)", "family": "junctions of semiconductors and insulators", "design": {"substrate": "AlAs", "film": "GeO2", "fit": 1}, "method": "One abrupt interface between two stoichiometric slabs in vacuum, at 0 K, with the film strained to the substrate. Indices are on the axes of each space group's standard setting. Each crystal was relaxed beforehand in r²SCAN+rVV10 in VASP. The learned potential PET-MAD ranked its faces and endings, and with D3 chose the arrangement, and but for magnetic metals and some other magnets set the film's thinning and inner displacements and each slab's far face, which DFT holds as they are. r²SCAN+rVV10 in our DFT code (PAW, 480 eV, dipole correction) relaxed up to 6 Å on each side of the interface, and the same atoms of each slab alone, for up to three pairs of endings. The values are those of the pair with the highest work of separation less the cost of its two cuts, which is the potential's less what the bare slabs gain in DFT. Band edges are those of the unstrained bulk crystals in HSE06, plus any spin–orbit shift from r²SCAN in VASP, lined up by the atoms' potentials in each slab's middle, and followed to the interface along any field there.", "check_against_measurements": {"summary": "The valence offsets were compared with published measurements on 103 pairs, whatever face was measured, and the conduction offsets on 40, many of them derived from measured gaps. They were 0.91 and 0.93 eV off (root mean square). Half of the valence offsets were within 0.38 eV, but 19 missed by over 1 eV, and the worst by 3.9 eV. Sorted afterwards, those with a face that is said to be made neutral by a partly filled plane, or with a warning of a field, did no better than predicting no change, and those with a gap of over 6 eV were about 1.2 eV off. The work and the dipole are unchecked. About a fifth of the library was added after this comparison: most of its magnets, ordered alloys and semimetals, every crystal of over 24 atoms, and those with Pr, Nd or a noble gas.", "properties": {"valence offset": {"bar": "missed, with a mean error in a change of 0.92 eV, against a bar of 0.35 and 1.76 for predicting no change", "least_change_taken_as_resolved": "0.95 eV"}, "conduction offset": {"bar": "missed, with a mean error in a change of 0.70 eV, against a bar of 0.35 and 1.42 for predicting no change", "least_change_taken_as_resolved": "0.95 eV"}}}, "known_limit": "Our DFT code often warns that a k-mesh, which is shifted off Γ, lacks the crystal's symmetry. For 107 bulk crystals with that warning, the HSE06 gaps were within 0.1 eV of VASP's. Its effect on the slabs is untested.", "warnings": ["Nothing tests how far the two crystals would react in time, or whether this interface could be grown. Other faces, endings or oxygen contents can give very different values."], "caution": "Some of these results are doubtful; see the notes after them.", "substrate": {"formula": "AlAs", "space_group": "F-43m", "lattice_lengths_A": [5.667, 5.667, 5.667], "face": "(110)", "cells_in_the_ending": 1, "outer_planes_before_relaxing": "AlAs, AlAs at 2.0 Å", "on_the_relaxed_bare_face": "each element's outermost atom lies at a depth of 0.0 Å for As and 0.7 Å for Al", "hse06_gap_eV": 1.98, "r2scan_rvv10_gap_without_spin_orbit_coupling_eV": 1.76, "spin_orbit_coupling_included": true, "bare_ionisation_energy_eV": 5.74, "bare_electron_affinity_eV": 3.76}, "film": {"formula": "GeO2", "space_group": "P4_2/mnm", "lattice_lengths_A": [4.4, 4.4, 2.875], "face": "(110)", "cells_in_the_ending": 1, "outer_planes_before_relaxing": "O, Ge₂O₂ at 1.2 Å, O at 2.4 Å", "on_the_relaxed_bare_face": "each element's outermost atom lies at a depth of 0.0 Å for O and 1.1 Å for Ge", "note": "The lattice lengths are the unstrained crystal's, and the bare levels the strained film's.", "hse06_gap_eV": 3.75, "r2scan_rvv10_gap_without_spin_orbit_coupling_eV": 2.51, "spin_orbit_coupling_included": true, "bare_ionisation_energy_eV": 9.54, "bare_electron_affinity_eV": 5.79}, "fit": "4 cells of GeO₂(110) on 3 of AlAs(110), with [001] along [001], in 68.1 Å² and 198 atoms; the film is strained by −1.5% and −3.4% in the plane and +0.6% along its normal", "values": {"valence_offset_eV": -2.06, "conduction_offset_eV": -0.29, "work_of_separation_J_per_m2": 0.88, "shortest_distance_across_A": 1.81, "interface_dipole_eV": 1.74, "alignment": "staggered (type II), with the lower conduction edge in GeO₂ and the higher valence edge in AlAs"}, "standard_errors": {}, "definitions": {"valence_offset_eV": "The film's valence edge less the substrate's.", "conduction_offset_eV": "The film's conduction edge less the substrate's.", "work_of_separation_J_per_m2": "The energy to part the interface into two relaxed slabs, with the film still strained.", "shortest_distance_across_A": "The shortest distance between an atom of the substrate and one of the film.", "interface_dipole_eV": "How far joining raises the film's levels against the substrate's, from where a common vacuum level puts them."}, "search": ["the learned potential PET-MAD, with D3's dispersion, relaxed 32 placings, and has a work of separation of 0.92 J/m² for this one", "AlAs ends, before relaxing and in one cell of its face, in AlAs, AlAs at 2.0 Å", "GeO₂ ends, before relaxing and in one cell of its face, in O, Ge₂O₂ at 1.2 Å, O at 2.4 Å"], "other_endings": [], "bonding": "shortest distance across 1.81 Å (O–Al, the film's atom first); contacts within 1.17 times their covalent radii and 0.7 Å of both atoms' shortest: O–Al 2.9 per nm² at 1.81 Å, Ge–Al 1.5 per nm² at 2.50 Å, Ge–As 1.5 per nm² at 2.55 Å", "structure": {"cell_A": [[0.0, 5.667, 0.0], [-12.022, 0.0, 0.0], [0.0, 0.0, 50.4]], "symbols": "Al As Al As Al As Al As Al As Al As Al As Al As Al As Al As Al As Al As Al As Al As Al As Al As Al As Al As Al As Al As Al As Al As Al As Al As Al As Al As Al As O Ge Ge O O O O Ge Ge O O O O Ge Ge O O O O Ge Ge O O O O Ge Ge O O O O Ge Ge O O O O Ge Ge O O O O Ge Ge O O O O Ge Ge O O O O Ge Ge O O O O Ge Ge O O O O Ge Ge O O O O Ge Ge O O O O Ge Ge O O O O Ge Ge O O O O Ge Ge O O O O Ge Ge O O O O Ge Ge O O O O Ge Ge O O O O Ge Ge O O O O Ge Ge O O O O Ge Ge O O O O Ge Ge O O O O Ge Ge O O O", "substrate_atoms": 54, "positions_from_the_learned_potential_A": [[-8.02, 5.24, 7.89], [-6.01, 4.08, 7.21], [-6.01, 2.85, 9.33], [-8.02, 1.43, 9.45], [-8.01, 5.65, 11.45], [-6.01, 4.22, 11.41], [-6.01, 2.83, 13.43], [-8.01, 1.42, 13.43], [-8.01, 0.0, 15.44], [-6.01, 4.25, 15.44], [-6.01, 2.83, 17.44], [-8.01, 1.42, 17.44], [-8.05, 0.01, 19.43], [-6.03, 4.26, 19.46], [-6.06, 2.66, 21.32], [-8.12, 1.46, 21.41], [-7.91, 0.12, 23.39], [-6.11, 4.19, 23.17], [-4.01, 5.24, 7.89], [-2.01, 4.08, 7.21], [-2.0, 2.85, 9.33], [-4.01, 1.43, 9.45], [-4.01, 5.65, 11.45], [-2.0, 4.22, 11.41], [-2.0, 2.83, 13.43], [-4.01, 1.42, 13.43], [-4.01, 0.0, 15.44], [-2.0, 4.25, 15.44], [-2.0, 2.83, 17.44], [-4.01, 1.42, 17.44], [-4.01, 5.61, 19.36], [-1.98, 4.26, 19.47], [-1.96, 2.66, 21.32], [-4.01, 1.34, 21.35], [-4.01, 5.49, 23.21], [-1.9, 4.19, 23.16], [-0.0, 5.24, 7.89], [-10.02, 4.08, 7.21], [-10.02, 2.85, 9.33], [-0.0, 1.43, 9.45], [-12.02, 5.65, 11.45], [-10.02, 4.22, 11.41], [-10.02, 2.83, 13.43], [0.0, 1.42, 13.43], [0.0, 0.0, 15.44], [-10.02, 4.25, 15.44], [-10.02, 2.83, 17.44], [-12.02, 1.42, 17.44], [-11.98, 0.01, 19.43], [-10.02, 4.25, 19.44], [-10.02, 3.01, 21.54], [-11.92, 1.46, 21.42], [-0.09, 0.12, 23.39], [-10.01, 4.44, 23.56], [-10.02, 3.69, 43.19], [-7.02, 3.69, 41.75], [-10.02, 5.11, 42.1], [-8.14, 5.11, 42.07], [-5.89, 5.11, 42.06], [-10.02, 3.69, 40.72], [-7.02, 3.69, 39.96], [-10.02, 3.69, 38.84], [-7.02, 5.1, 38.71], [-5.19, 5.1, 38.78], [-8.84, 5.1, 38.77], [-7.01, 3.69, 37.55], [-10.02, 3.69, 36.87], [-7.02, 3.69, 35.64], [-10.02, 5.11, 35.64], [-8.19, 5.1, 35.64], [-5.84, 5.11, 35.64], [-10.02, 3.69, 34.42], [-7.02, 3.69, 33.74], [-10.02, 3.69, 32.51], [-7.02, 5.11, 32.51], [-5.18, 5.1, 32.51], [-8.85, 5.11, 32.51], [-7.01, 3.69, 31.28], [-10.02, 3.69, 30.6], [-7.02, 3.68, 29.41], [-10.02, 5.08, 29.4], [-8.19, 5.11, 29.31], [-5.86, 5.09, 29.33], [-10.02, 3.67, 28.09], [-7.0, 3.65, 27.38], [-10.02, 3.73, 26.07], [-6.97, 5.1, 26.25], [-5.15, 5.06, 26.11], [-8.84, 5.17, 26.23], [-7.02, 3.71, 24.89], [-4.01, 3.69, 43.19], [-1.0, 3.69, 41.75], [-4.01, 5.11, 42.1], [-2.13, 5.11, 42.07], [-11.9, 5.11, 42.06], [-4.01, 3.69, 40.72], [-1.01, 3.69, 39.96], [-4.01, 3.69, 38.84], [-1.0, 5.1, 38.71], [-11.21, 5.1, 38.78], [-2.83, 5.1, 38.77], [-1.0, 3.69, 37.55], [-4.01, 3.69, 36.87], [-1.0, 3.69, 35.64], [-4.01, 5.11, 35.64], [-2.18, 5.1, 35.64], [-11.85, 5.11, 35.64], [-4.01, 3.69, 34.42], [-1.01, 3.69, 33.74], [-4.01, 3.69, 32.51], [-1.0, 5.11, 32.51], [-11.19, 5.1, 32.51], [-2.84, 5.11, 32.51], [-1.0, 3.69, 31.28], [-4.01, 3.69, 30.6], [-1.0, 3.68, 29.41], [-4.01, 5.15, 29.38], [-2.16, 5.09, 29.33], [-11.85, 5.11, 29.31], [-4.01, 3.67, 28.19], [-1.01, 3.65, 27.38], [-4.01, 3.66, 26.46], [-1.05, 5.1, 26.25], [-11.2, 5.17, 26.23], [-2.86, 5.06, 26.11], [-1.0, 3.72, 24.89], [-10.02, 0.86, 43.19], [-7.02, 0.85, 41.75], [-10.02, 2.27, 42.1], [-8.14, 2.27, 42.07], [-5.89, 2.27, 42.06], [-10.02, 0.85, 40.72], [-7.02, 0.85, 39.96], [-10.02, 0.85, 38.84], [-7.02, 2.27, 38.71], [-5.19, 2.27, 38.78], [-8.84, 2.27, 38.77], [-7.01, 0.85, 37.55], [-10.02, 0.85, 36.87], [-7.02, 0.85, 35.64], [-10.02, 2.27, 35.64], [-8.19, 2.27, 35.64], [-5.84, 2.28, 35.64], [-10.02, 0.85, 34.42], [-7.02, 0.85, 33.74], [-10.02, 0.85, 32.51], [-7.02, 2.27, 32.51], [-5.18, 2.27, 32.51], [-8.85, 2.28, 32.51], [-7.01, 0.85, 31.28], [-10.02, 0.85, 30.6], [-7.0, 0.86, 29.4], [-10.02, 2.3, 29.42], [-8.19, 2.27, 29.34], [-5.86, 2.28, 29.36], [-10.02, 0.88, 28.22], [-6.99, 0.88, 27.39], [-10.02, 0.89, 26.48], [-6.99, 2.25, 26.14], [-5.15, 2.29, 25.97], [-8.86, 2.25, 26.05], [-7.09, 0.79, 24.88], [-4.01, 0.86, 43.19], [-1.0, 0.85, 41.75], [-4.01, 2.27, 42.1], [-2.13, 2.27, 42.07], [-11.9, 2.27, 42.06], [-4.01, 0.85, 40.72], [-1.01, 0.85, 39.96], [-4.01, 0.85, 38.84], [-1.0, 2.27, 38.71], [-11.21, 2.27, 38.78], [-2.83, 2.27, 38.77], [-1.0, 0.85, 37.55], [-4.01, 0.85, 36.87], [-1.0, 0.85, 35.64], [-4.01, 2.27, 35.64], [-2.18, 2.27, 35.64], [-11.85, 2.28, 35.64], [-4.01, 0.85, 34.42], [-1.01, 0.85, 33.74], [-4.01, 0.85, 32.51], [-1.0, 2.27, 32.51], [-11.19, 2.27, 32.51], [-2.84, 2.28, 32.51], [-1.0, 0.85, 31.28], [-4.01, 0.85, 30.6], [-1.02, 0.86, 29.4], [-4.01, 2.22, 29.4], [-2.16, 2.28, 29.36], [-11.85, 2.27, 29.34], [-4.01, 0.86, 28.19], [-1.03, 0.88, 27.39], [-4.01, 0.83, 25.44], [-1.03, 2.25, 26.14], [-11.18, 2.25, 26.04], [-2.86, 2.29, 25.97], [-0.93, 0.8, 24.88]], "relaxed_positions_A": [[-8.02, 5.24, 7.89], [-6.01, 4.08, 7.21], [-6.01, 2.85, 9.33], [-8.02, 1.43, 9.45], [-8.01, 5.65, 11.45], [-6.01, 4.22, 11.41], [-6.01, 2.83, 13.43], [-8.01, 1.42, 13.43], [-8.01, 0.0, 15.44], [-6.01, 4.25, 15.44], [-6.01, 2.83, 17.44], [-8.01, 1.42, 17.44], [-8.07, 0.04, 19.49], [-6.06, 4.29, 19.38], [-6.04, 2.75, 21.27], [-8.06, 1.44, 21.54], [-7.79, 0.01, 23.56], [-5.92, 4.25, 23.09], [-4.01, 5.24, 7.89], [-2.01, 4.08, 7.21], [-2.0, 2.85, 9.33], [-4.01, 1.43, 9.45], [-4.01, 5.65, 11.45], [-2.0, 4.22, 11.41], [-2.0, 2.83, 13.43], [-4.01, 1.42, 13.43], [-4.01, 0.0, 15.44], [-2.0, 4.25, 15.44], [-2.0, 2.83, 17.44], [-4.01, 1.42, 17.44], [-4.01, 5.62, 19.39], [-1.95, 4.3, 19.38], [-1.97, 2.75, 21.27], [-4.0, 1.46, 21.28], [-4.01, 5.68, 23.2], [-2.09, 4.26, 23.09], [-0.0, 5.24, 7.89], [-10.02, 4.08, 7.21], [-10.02, 2.85, 9.33], [-0.0, 1.43, 9.45], [-12.02, 5.65, 11.45], [-10.02, 4.22, 11.41], [-10.02, 2.83, 13.43], [0.0, 1.42, 13.43], [0.0, 0.0, 15.44], [-10.02, 4.25, 15.44], [-10.02, 2.83, 17.44], [-12.02, 1.42, 17.44], [-11.96, 0.04, 19.49], [-10.02, 4.23, 19.5], [-10.01, 2.94, 21.63], [-11.96, 1.44, 21.54], [-0.21, 0.02, 23.55], [-10.02, 4.44, 23.68], [-10.02, 3.65, 43.37], [-7.02, 3.64, 41.93], [-10.02, 5.06, 42.29], [-8.14, 5.06, 42.25], [-5.89, 5.06, 42.24], [-10.02, 3.64, 40.9], [-7.02, 3.64, 40.14], [-10.02, 3.64, 39.03], [-7.02, 5.06, 38.89], [-5.2, 5.06, 38.96], [-8.84, 5.06, 38.96], [-7.02, 3.64, 37.73], [-10.02, 3.64, 37.05], [-7.02, 3.64, 35.82], [-10.02, 5.06, 35.82], [-8.19, 5.06, 35.82], [-5.84, 5.07, 35.82], [-10.02, 3.64, 34.6], [-7.02, 3.64, 33.92], [-10.02, 3.64, 32.69], [-7.02, 5.06, 32.69], [-5.18, 5.06, 32.69], [-8.85, 5.07, 32.69], [-7.02, 3.64, 31.47], [-10.02, 3.64, 30.79], [-7.02, 3.64, 29.55], [-10.02, 5.03, 29.57], [-8.19, 5.07, 29.51], [-5.85, 5.06, 29.54], [-10.01, 3.63, 28.31], [-6.97, 3.61, 27.63], [-10.02, 3.67, 26.11], [-6.99, 5.02, 26.42], [-5.16, 5.02, 26.24], [-8.87, 5.11, 26.44], [-7.15, 3.66, 25.17], [-4.01, 3.65, 43.37], [-1.01, 3.64, 41.93], [-4.01, 5.06, 42.29], [-2.13, 5.06, 42.25], [-11.91, 5.06, 42.24], [-4.01, 3.64, 40.9], [-1.01, 3.64, 40.14], [-4.01, 3.64, 39.03], [-1.01, 5.06, 38.89], [-11.21, 5.06, 38.96], [-2.83, 5.06, 38.96], [-1.01, 3.64, 37.73], [-4.01, 3.64, 37.05], [-1.01, 3.64, 35.82], [-4.01, 5.06, 35.82], [-2.18, 5.06, 35.82], [-11.86, 5.07, 35.82], [-4.01, 3.64, 34.6], [-1.01, 3.64, 33.92], [-4.01, 3.64, 32.69], [-1.01, 5.06, 32.69], [-11.2, 5.06, 32.69], [-2.84, 5.07, 32.69], [-1.01, 3.64, 31.47], [-4.01, 3.64, 30.79], [-1.01, 3.64, 29.55], [-4.01, 5.1, 29.55], [-2.17, 5.05, 29.54], [-11.86, 5.07, 29.52], [-4.01, 3.63, 28.35], [-1.05, 3.61, 27.63], [-4.01, 3.62, 26.59], [-1.04, 5.03, 26.42], [-11.19, 5.11, 26.43], [-2.87, 5.02, 26.24], [-0.87, 3.67, 25.17], [-10.02, 0.81, 43.37], [-7.02, 0.81, 41.93], [-10.02, 2.23, 42.29], [-8.14, 2.23, 42.25], [-5.89, 2.23, 42.24], [-10.02, 0.81, 40.9], [-7.02, 0.81, 40.14], [-10.02, 0.81, 39.03], [-7.02, 2.23, 38.89], [-5.2, 2.23, 38.96], [-8.84, 2.23, 38.96], [-7.02, 0.81, 37.73], [-10.02, 0.81, 37.05], [-7.02, 0.81, 35.82], [-10.02, 2.23, 35.82], [-8.19, 2.22, 35.82], [-5.84, 2.23, 35.82], [-10.02, 0.81, 34.6], [-7.02, 0.81, 33.92], [-10.02, 0.81, 32.69], [-7.02, 2.23, 32.69], [-5.18, 2.22, 32.69], [-8.85, 2.23, 32.69], [-7.02, 0.81, 31.47], [-10.02, 0.81, 30.79], [-7.0, 0.82, 29.54], [-10.02, 2.26, 29.58], [-8.19, 2.22, 29.54], [-5.85, 2.23, 29.56], [-10.02, 0.83, 28.41], [-6.99, 0.82, 27.57], [-10.03, 0.82, 26.68], [-7.01, 2.22, 26.3], [-5.16, 2.24, 26.13], [-8.88, 2.18, 26.26], [-7.1, 0.75, 25.06], [-4.01, 0.81, 43.37], [-1.01, 0.81, 41.93], [-4.01, 2.23, 42.29], [-2.13, 2.23, 42.25], [-11.91, 2.23, 42.24], [-4.01, 0.81, 40.9], [-1.01, 0.81, 40.14], [-4.01, 0.81, 39.03], [-1.01, 2.23, 38.89], [-11.21, 2.23, 38.96], [-2.83, 2.23, 38.96], [-1.01, 0.81, 37.73], [-4.01, 0.81, 37.05], [-1.01, 0.81, 35.82], [-4.01, 2.23, 35.82], [-2.18, 2.22, 35.82], [-11.86, 2.23, 35.82], [-4.01, 0.81, 34.6], [-1.01, 0.81, 33.92], [-4.01, 0.81, 32.69], [-1.01, 2.23, 32.69], [-11.2, 2.22, 32.69], [-2.84, 2.23, 32.69], [-1.01, 0.81, 31.47], [-4.01, 0.81, 30.79], [-1.02, 0.82, 29.54], [-4.01, 2.18, 29.56], [-2.18, 2.23, 29.57], [-11.86, 2.22, 29.54], [-4.02, 0.81, 28.36], [-1.04, 0.83, 27.57], [-4.01, 0.8, 25.58], [-1.02, 2.23, 26.29], [-11.17, 2.18, 26.26], [-2.87, 2.24, 26.13], [-0.92, 0.75, 25.06]], "largest_force_eV_per_A": 0.167}, "notes_on_the_results": {"warnings": ["The joined cell has next to no gap in r²SCAN, so the offsets depend on how the states there are filled."]}, "run_times": ["structure search with the learned potential PET-MAD and D3 (198 atoms): 765 s on 16 vCPUs (AMD EPYC).", "r²SCAN+rVV10 potentials and edges of a bulk crystal in our DFT code, 2 runs (2 to 6 atoms): 4 s each on 16 vCPUs (AMD EPYC).", "HSE06 band edges of a bulk crystal in our DFT code, 2 runs (2 to 6 atoms): 5 to 6 s each on 16 vCPUs (AMD EPYC).", "r²SCAN+rVV10 relaxation of a slab in our DFT code, 3 runs (54 to 198 atoms): 21 to 2,289 s each on 16 vCPUs (AMD EPYC, Intel Xeon).", "r²SCAN+rVV10 single point of a slab in our DFT code, 3 runs (54 to 198 atoms): 20 to 284 s each on 16 vCPUs (AMD EPYC, Intel Xeon)."]}